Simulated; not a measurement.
{"formula": "In3AlSb4", "space_group": "I-42m", "property": "Raman spectrum", "method": {"name": "harmonic modes at Γ, from force constants by displacements in r²SCAN+rVV10, and Born charges and Raman tensors by perturbation theory in r²SCAN, with Placzek's formula for a powder's areas at 532 nm and 300 K, off resonance", "program": "The DFT code, with our own scripts for the modes, their symmetries and their areas", "known_error": "In our tests on 40 insulators, half of 110 measured Raman lines were met within 1.4%, and nine in ten within 7%."}, "notes": ["Strongest means of largest area. Widths aren't calculated, and a narrow line may stand taller.", "Only a few kinds of bond are examined in naming a mode's motion, so it may also stretch others.", "Polar modes are given at their transverse frequencies, with only the Raman area that is scattered within about 15 cm⁻¹ of those. Their longitudinal and oblique waves scatter at other frequencies, and are left out of the lines, the total and the shares.", "The values leave out spin–orbit coupling.", "The remaining notes are on the crystal's structure and ground state.", "Without spin–orbit coupling, a narrow gap in r²SCAN+rVV10 of a compound of Sb, Te, Hg or Tl can be too wide as well as too narrow.", "With spin–orbit coupling a gap in r²SCAN+rVV10 is usually too narrow, so it needn't be nearer the real one than the gap without."], "caution": "Some of these results are doubtful; see the notes after them.", "structure": {"cell": {"a": 6.425, "c": 12.845}, "sites": [["In", "2a", 0, 0, 0], ["In", "4d", 0, 0.5, 0.25], ["Al", "2b", 0, 0, 0.5], ["Sb", "8i", 0.2395, 0.2395, 0.3792]], "relaxed_in": "r²SCAN+rVV10", "starting_structure": "a guess, made by putting other elements into another crystal's structure, and relaxing or resizing it with learned potentials"}, "values": {"lines_allowed_by_symmetry": 14, "strongest_line_cm-1": null, "strongest_line_percent_of_area": null, "strongest_line_efficiency_1e-9_per_cm_per_sr": null, "total_efficiency_1e-9_per_cm_per_sr": null, "lines": [{"frequency_cm-1": 43, "symmetry": "E", "area_percent_of_strongest": null, "kinetic_energy_and_motion": "In 50%, Sb 48%"}, {"frequency_cm-1": 55, "symmetry": "B1", "area_percent_of_strongest": null, "kinetic_energy_and_motion": "In 61%, Sb 39%"}, {"frequency_cm-1": 66, "symmetry": "B2", "area_percent_of_strongest": null, "kinetic_energy_and_motion": "Sb 50%, In 41%"}, {"frequency_cm-1": 69, "symmetry": "E", "area_percent_of_strongest": null, "kinetic_energy_and_motion": "Sb 54%, In 41%"}, {"frequency_cm-1": 134, "symmetry": "A1", "area_percent_of_strongest": null, "kinetic_energy_and_motion": "Sb 100%"}, {"frequency_cm-1": 149, "symmetry": "A1", "area_percent_of_strongest": null, "kinetic_energy_and_motion": "Sb 100%"}, {"frequency_cm-1": 150, "symmetry": "E", "area_percent_of_strongest": null, "kinetic_energy_and_motion": "In 75%, Sb 21%; stretches In–Sb"}, {"frequency_cm-1": 165, "symmetry": "B2", "area_percent_of_strongest": null, "kinetic_energy_and_motion": "In 70%, Sb 29%; stretches In–Sb"}, {"frequency_cm-1": 173, "symmetry": "E", "area_percent_of_strongest": null, "kinetic_energy_and_motion": "Sb 54%, In 46%; stretches In–Sb"}, {"frequency_cm-1": 176, "symmetry": "B2", "area_percent_of_strongest": null, "kinetic_energy_and_motion": "Sb 52%, In 48%; stretches In–Sb"}, {"frequency_cm-1": 177, "symmetry": "E", "area_percent_of_strongest": null, "kinetic_energy_and_motion": "Sb 52%, In 48%; stretches In–Sb"}, {"frequency_cm-1": 185, "symmetry": "B1", "area_percent_of_strongest": null, "kinetic_energy_and_motion": "Sb 61%, In 39%; stretches In–Sb"}, {"frequency_cm-1": 295, "symmetry": "E", "area_percent_of_strongest": null, "kinetic_energy_and_motion": "Al 86%; stretches Al–Sb"}, {"frequency_cm-1": 305, "symmetry": "B2", "area_percent_of_strongest": null, "kinetic_energy_and_motion": "Al 87%; stretches Al–Sb"}], "optical_modes_by_where_symmetry_allows_them": {"Raman": "2A1 + 2B1", "Raman and infrared": "4B2 + 6E", "neither Raman nor infrared": "A2"}, "mean_electronic_permittivity": 13.28}, "ground_state": {"method": "r²SCAN+rVV10", "program": "dft", "energy_above_hull_meV_per_atom": 1, "magnetic_order": "none"}, "notes_on_the_results": {"notes": ["In r²SCAN+rVV10 the least direct gap is only 0.59 eV, under our limit of 0.7 eV, below which a response of third order depends strongly on the gap, and may not be converged. So the lines' areas are unsettled, and nothing that rests on them counts as a value.", "Its lines under 50 cm⁻¹ aren't counted among the strongest, in the shares or in the efficiencies. They lie close to the laser's own line, and their areas go nearly as the inverse square of an unsure frequency. As calculated, and in percent of the strongest line above 50 cm⁻¹, the area is 27 at 43 cm⁻¹.", "By the unsettled areas, the line of largest area above 50 cm⁻¹, at 177 cm⁻¹ and of symmetry E, has an efficiency of 7608 × 10⁻⁹ per cm and steradian, and 34% of the area of all the transverse lines above 50 cm⁻¹. Together, they have 22285 × 10⁻⁹ per cm and steradian.", "A spectrum might not resolve the strongest and the line at 175.6 cm⁻¹. As one line, they would have an efficiency of 12095 × 10⁻⁹ per cm and steradian, but only vibrations that symmetry makes equal count as one line here.", "For the three strongest lines above 50 cm⁻¹ by the unsettled areas, the sites with at least 15% of the kinetic energy are: Sb (52%) and In2 (44%) in the E line at 177 cm⁻¹; Al (86%) in the E line at 295 cm⁻¹; Sb (52%), In2 (30%) and In1 (18%) in the B2 line at 176 cm⁻¹. An element's sites are numbered in the structure's order.", "With a least direct gap of only 0.59 eV in r²SCAN+rVV10, the Raman strengths are rough, and in our test a gap of 1.2 eV gave ZnO the wrong strongest line. They grow fast as a gap narrows, so any error in the gap shows in them, and a laser of 2.33 eV that is near the real gap, or above it, gives other strengths, by resonance.", "A separate calculation of its harmonic spectrum, by frozen waves, found no imaginary mode at its own wavevectors."]}, "run_times": {"this_property": ["r²SCAN+rVV10 finite-difference Γ-point phonons with their ground state (8 atoms, 147 k-points): 58 s on 16 vCPUs (AMD EPYC).", "r²SCAN DFPT permittivity and Born charges with their ground state (8 atoms, 147 k-points, further k-points of its own for the field's response): 44 s on 16 vCPUs (AMD EPYC).", "r²SCAN DFPT Raman tensors and χ⁽²⁾ with their ground state (8 atoms, 4×4×4 k-mesh, 7×7×7 k-mesh for the density and further k-points of its own for the field's response): 14 min on 16 vCPUs (AMD EPYC).", "Together these used 4.1 vCPU-hours."]}}